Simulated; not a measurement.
{"material": "Fm-3m SrSe(100) on P-4m2 AlInP₂(100) [zincblende (110)]", "family": "junctions of semiconductors and insulators", "design": {"substrate": "AlInP2", "film": "SrSe", "fit": 1}, "method": "One abrupt interface between two stoichiometric slabs in vacuum, at 0 K, with the film strained to the substrate. Indices are on the axes of each space group's standard setting. Each crystal was relaxed beforehand in r²SCAN+rVV10 in VASP. The learned potential PET-MAD ranked its faces and endings, and with D3 chose the arrangement, and but for magnetic metals and some other magnets set the film's thinning and inner displacements and each slab's far face, which DFT holds as they are. r²SCAN+rVV10 in our DFT code (PAW, 480 eV, dipole correction) relaxed up to 6 Å on each side of the interface, and the same atoms of each slab alone, for up to three pairs of endings. The values are those of the pair with the highest work of separation less the cost of its two cuts, which is the potential's less what the bare slabs gain in DFT. Band edges are those of the unstrained bulk crystals in HSE06, plus any spin–orbit shift from r²SCAN in VASP, lined up by the atoms' potentials in each slab's middle, and followed to the interface along any field there.", "check_against_measurements": {"summary": "The valence offsets were compared with published measurements on 103 pairs, whatever face was measured, and the conduction offsets on 40, many of them derived from measured gaps. They were 0.91 and 0.93 eV off (root mean square). Half of the valence offsets were within 0.38 eV, but 19 missed by over 1 eV, and the worst by 3.9 eV. Sorted afterwards, those with a face that is said to be made neutral by a partly filled plane, or with a warning of a field, did no better than predicting no change, and those with a gap of over 6 eV were about 1.2 eV off. The work and the dipole are unchecked. About a fifth of the library was added after this comparison: most of its magnets, ordered alloys and semimetals, every crystal of over 24 atoms, and those with Pr, Nd or a noble gas.", "properties": {"valence offset": {"bar": "missed, with a mean error in a change of 0.92 eV, against a bar of 0.35 and 1.76 for predicting no change", "least_change_taken_as_resolved": "0.95 eV"}, "conduction offset": {"bar": "missed, with a mean error in a change of 0.70 eV, against a bar of 0.35 and 1.42 for predicting no change", "least_change_taken_as_resolved": "0.95 eV"}}}, "known_limit": "Our DFT code often warns that a k-mesh, which is shifted off Γ, lacks the crystal's symmetry. For 107 bulk crystals with that warning, the HSE06 gaps were within 0.1 eV of VASP's. Its effect on the slabs is untested.", "warnings": ["Under this face, AlInP₂'s ordered cell has planes with unlike shares of In and Al, where a random alloy's are alike. So its bare levels and the values belong to this ordering and ending, and needn't be the alloy's.", "AlInP₂ is a small ordered cell, which stands for a crystal whose mixed atoms are usually disordered. Its gap and band edges may differ from a random one's by a few tenths of an eV.", "Nothing tests how far the two crystals would react in time, or whether this interface could be grown. Other faces, endings or oxygen contents can give very different values."], "substrate": {"formula": "AlInP2", "space_group": "P-4m2", "lattice_lengths_A": [4.0, 4.0, 5.688], "face": "(100)", "cells_in_the_ending": 1, "outer_planes_before_relaxing": "AlP, InP at 2.0 Å", "on_the_relaxed_bare_face": "each element's outermost atom lies at a depth of 0.0 Å for P, 0.7 Å for Al and 2.1 Å for In", "hse06_gap_eV": 2.19, "r2scan_rvv10_gap_without_spin_orbit_coupling_eV": 1.84, "spin_orbit_coupling_included": true, "bare_ionisation_energy_eV": 5.94, "bare_electron_affinity_eV": 3.76}, "film": {"formula": "SrSe", "space_group": "Fm-3m", "lattice_lengths_A": [6.251, 6.251, 6.251], "face": "(100)", "cells_in_the_ending": 1, "outer_planes_before_relaxing": "SrSe, SrSe at 3.1 Å", "on_the_relaxed_bare_face": "each element's outermost atom lies at a depth of 0.0 Å for Se and 0.1 Å for Sr", "note": "The lattice lengths are the unstrained crystal's, and the bare levels the strained film's.", "hse06_gap_eV": 2.94, "r2scan_rvv10_gap_without_spin_orbit_coupling_eV": 2.6, "spin_orbit_coupling_included": true, "bare_ionisation_energy_eV": 4.87, "bare_electron_affinity_eV": 1.93}, "fit": "6 cells of SrSe(100) on 5 of AlInP₂(100), with [01-3] along [02-1], in 113.7 Å² and 172 atoms; the film is strained by +1.2% and −4.1% in the plane and +0.7% along its normal", "values": {"valence_offset_eV": -0.36, "conduction_offset_eV": 0.4, "work_of_separation_J_per_m2": 0.42, "shortest_distance_across_A": 2.48, "interface_dipole_eV": -1.43, "alignment": "straddling (type I), with the lower conduction edge in AlInP₂ and the higher valence edge in AlInP₂"}, "standard_errors": {"valence_offset_eV": 0.06, "conduction_offset_eV": 0.06, "interface_dipole_eV": 0.14, "shortest_distance_across_A": 0.15}, "definitions": {"valence_offset_eV": "The film's valence edge less the substrate's.", "conduction_offset_eV": "The film's conduction edge less the substrate's.", "work_of_separation_J_per_m2": "The energy to part the interface into two relaxed slabs, with the film still strained.", "shortest_distance_across_A": "The shortest distance between an atom of the substrate and one of the film.", "interface_dipole_eV": "How far joining raises the film's levels against the substrate's, from where a common vacuum level puts them.", "standard_errors": "Rough allowances for tied endings, a field in a slab, charge in r²SCAN's bands or a semimetal's gap on the k-mesh. They aren't statistical, and leave out the method's own error."}, "search": ["the learned potential PET-MAD, with D3's dispersion, relaxed 32 placings of 2 pairs of endings, and has a work of separation of 0.41 J/m² for this one", "AlInP₂ ends, before relaxing and in one cell of its face, in AlP, InP at 2.0 Å", "SrSe ends, before relaxing and in one cell of its face, in SrSe, SrSe at 3.1 Å", "AlInP₂'s indices are on its ordered cell's axes, and its (100) is the (110) face of its parent zincblende"], "other_endings": ["in the same DFT with AlInP₂ ending in InP, AlP at 2.0 Å, which ranks 0.01 J/m² behind: valence offset −0.24 eV, conduction offset +0.51 eV, dipole −1.15 eV and work of separation 0.41 J/m², with a bare ionisation energy of 5.78 eV for AlInP₂ and Se–In nearest across (its joined cell's furthest atom, of In, moved 0.66 Å)", "another pair of endings ties with the first, in this ranking or in the potential's alone, so its values could have come first"], "bonding": "shortest distance across 2.48 Å (Se–Al, the film's atom first); contacts within 1.17 times their covalent radii and 0.7 Å of both atoms' shortest: Se–Al 1.8 per nm² at 2.48–2.57 Å, Sr–P 4.4 per nm² at 3.00–3.41 Å", "structure": {"cell_A": [[-7.999, 5.688, 0.0], [-4.0, -11.376, 0.0], [0.0, 0.0, 50.4]], "symbols": "In P Al P In P Al P In P Al P In P Al P In P Al P In P Al P In P Al P In P Al P In P Al P In P Al P In P Al P In P Al P In P Al P In P Al P In P Al P In P Al P In P Al P In P Al P In P Al P In P Al P In P Al P In P Al P In P Al P In P Al P In P Al P Sr Se Sr Se Sr Se Sr Se Sr Se Sr Se Sr Se Sr Se Sr Se Sr Se Sr Se Sr Se Sr Se Sr Se Sr Se Sr Se Sr Se Sr Se Sr Se Sr Se Sr Se Sr Se Sr Se Sr Se Sr Se Sr Se Sr Se Sr Se Sr Se Sr Se Sr Se Sr Se Sr Se Sr Se Sr Se Sr Se", "substrate_atoms": 100, "positions_from_the_learned_potential_A": [[-8.01, -6.11, 7.32], [-6.0, -1.75, 6.74], [-6.0, -2.87, 8.83], [-8.0, -4.16, 8.88], [-8.0, -5.71, 10.92], [-6.0, -1.58, 10.87], [-6.0, -2.84, 12.89], [-8.0, -4.14, 12.89], [-8.0, -5.69, 14.89], [-6.0, -1.55, 14.89], [-6.0, -2.84, 16.89], [-8.0, -4.14, 16.89], [-8.0, -5.69, 18.89], [-6.0, -1.55, 18.89], [-6.0, -2.84, 20.85], [-8.0, -4.15, 20.91], [-8.07, -5.72, 22.93], [-5.96, -1.49, 22.81], [-6.08, -3.25, 24.3], [-8.09, -4.18, 25.01], [-8.01, -0.42, 7.32], [-6.0, 3.94, 6.74], [-6.0, 2.82, 8.83], [-8.0, 1.53, 8.88], [-8.0, -0.02, 10.92], [-6.0, 4.11, 10.87], [-6.0, 2.84, 12.89], [-8.0, 1.55, 12.89], [-8.0, -0.0, 14.89], [-6.0, 4.14, 14.89], [-6.0, 2.84, 16.89], [-8.0, 1.55, 16.89], [-8.0, -0.0, 18.89], [-6.0, 4.14, 18.89], [-5.99, 2.82, 20.89], [-8.01, 1.56, 20.89], [-7.97, 0.05, 22.93], [-6.01, 4.08, 22.92], [-6.05, 2.82, 24.96], [-7.95, 1.38, 25.03], [-4.01, -6.11, 7.32], [-2.0, -1.75, 6.74], [-2.0, -2.87, 8.83], [-4.0, -4.16, 8.88], [-4.0, -5.71, 10.92], [-2.0, -1.58, 10.87], [-2.0, -2.84, 12.89], [-4.0, -4.14, 12.89], [-4.0, -5.69, 14.89], [-2.0, -1.55, 14.89], [-2.0, -2.84, 16.89], [-4.0, -4.14, 16.89], [-4.0, -5.69, 18.89], [-2.0, -1.55, 18.89], [-2.0, -2.8, 20.96], [-3.99, -4.09, 20.86], [-4.02, -5.63, 22.85], [-2.04, -1.64, 23.12], [-2.08, -3.25, 25.04], [-4.18, -4.39, 25.05], [-4.01, -0.42, 7.32], [-6.0, -7.44, 6.74], [-6.0, -8.56, 8.83], [-4.0, 1.53, 8.88], [-4.0, -0.02, 10.92], [-6.0, -7.27, 10.87], [-6.0, -8.53, 12.89], [-4.0, 1.55, 12.89], [-4.0, -0.0, 14.89], [-6.0, -7.24, 14.89], [-6.0, -8.53, 16.89], [-4.0, 1.55, 16.89], [-4.0, -0.0, 18.89], [-6.0, -7.24, 18.89], [-6.01, -8.59, 20.81], [-4.0, 1.5, 20.94], [-3.93, 0.06, 23.07], [-6.0, -7.16, 22.7], [-5.92, -8.79, 24.31], [-3.86, 1.64, 25.11], [-8.01, 5.27, 7.32], [-10.0, -1.75, 6.74], [-10.0, -2.87, 8.83], [-4.0, -9.85, 8.88], [-8.0, 5.67, 10.92], [-10.0, -1.58, 10.87], [-10.0, -2.84, 12.89], [-4.0, -9.83, 12.89], [0.0, 0.0, 14.89], [-10.0, -1.55, 14.89], [-10.0, -2.84, 16.89], [-4.0, -9.83, 16.89], [0.0, 0.0, 18.89], [-10.0, -1.55, 18.89], [-10.02, -2.88, 20.82], [-4.01, -9.89, 20.92], [-8.02, 5.6, 22.96], [-10.01, -1.45, 22.71], [-10.02, -3.15, 24.24], [-3.96, -9.88, 24.98], [-2.62, -3.27, 43.57], [-7.62, 1.47, 43.66], [-7.62, 1.47, 40.52], [-2.62, -3.27, 40.49], [-2.62, -3.27, 37.37], [-7.62, 1.47, 37.37], [-7.62, 1.47, 34.23], [-2.62, -3.27, 34.23], [-2.59, -3.22, 31.05], [-7.64, 1.48, 31.11], [-7.57, 1.36, 27.99], [-2.43, -3.0, 27.61], [-4.62, -8.96, 43.57], [-9.62, -4.22, 43.66], [-9.62, -4.22, 40.52], [-4.62, -8.96, 40.49], [-4.62, -8.96, 37.37], [-9.62, -4.22, 37.37], [-9.62, -4.22, 34.23], [-4.62, -8.96, 34.23], [-4.62, -8.94, 31.1], [-9.64, -4.27, 31.05], [-9.6, -4.28, 27.8], [-4.6, -8.83, 28.13], [-6.62, -5.17, 43.57], [-3.62, -6.12, 43.66], [-3.62, -6.12, 40.52], [-6.62, -5.17, 40.49], [-6.62, -5.17, 37.37], [-3.62, -6.12, 37.37], [-3.62, -6.12, 34.23], [-6.62, -5.17, 34.23], [-6.62, -5.19, 31.12], [-3.58, -6.06, 31.08], [-3.65, -6.02, 27.86], [-6.62, -5.23, 28.14], [-8.62, -1.38, 43.57], [-5.62, -2.32, 43.66], [-5.62, -2.32, 40.52], [-8.62, -1.37, 40.49], [-8.62, -1.38, 37.37], [-5.62, -2.33, 37.37], [-5.62, -2.33, 34.23], [-8.62, -1.38, 34.23], [-8.64, -1.41, 31.04], [-5.61, -2.36, 31.12], [-5.7, -2.38, 28.01], [-8.68, -1.43, 27.96], [-4.62, 0.52, 43.57], [-1.62, -0.43, 43.66], [-1.62, -0.43, 40.52], [-4.62, 0.52, 40.49], [-4.62, 0.52, 37.37], [-1.62, -0.43, 37.37], [-1.62, -0.43, 34.23], [-4.62, 0.52, 34.23], [-4.58, 0.49, 31.14], [-1.56, -0.42, 31.01], [-1.74, -0.08, 27.39], [-4.69, 0.42, 28.2], [-6.62, 4.31, 43.57], [-7.62, -8.01, 43.66], [-7.62, -8.01, 40.52], [-6.62, 4.31, 40.49], [-6.62, 4.31, 37.37], [-7.62, -8.01, 37.37], [-7.62, -8.01, 34.23], [-6.62, 4.31, 34.23], [-6.64, 4.3, 31.15], [-7.68, -8.02, 31.12], [-7.57, -8.09, 27.97], [-6.43, 4.14, 27.05]], "relaxed_positions_A": [[-8.01, -6.11, 7.32], [-6.0, -1.75, 6.74], [-6.0, -2.87, 8.83], [-8.0, -4.16, 8.88], [-8.0, -5.71, 10.92], [-6.0, -1.58, 10.87], [-6.0, -2.84, 12.89], [-8.0, -4.14, 12.89], [-8.0, -5.69, 14.89], [-6.0, -1.55, 14.89], [-6.0, -2.84, 16.89], [-8.0, -4.14, 16.89], [-8.0, -5.69, 18.89], [-6.0, -1.55, 18.89], [-6.0, -2.83, 20.86], [-8.0, -4.15, 20.91], [-8.08, -5.72, 22.94], [-5.96, -1.5, 22.84], [-6.07, -3.28, 24.33], [-8.09, -4.21, 25.01], [-8.01, -0.42, 7.32], [-6.0, 3.94, 6.74], [-6.0, 2.82, 8.83], [-8.0, 1.53, 8.88], [-8.0, -0.02, 10.92], [-6.0, 4.11, 10.87], [-6.0, 2.84, 12.89], [-8.0, 1.55, 12.89], [-8.0, 0.0, 14.89], [-6.0, 4.14, 14.89], [-6.0, 2.84, 16.89], [-8.0, 1.55, 16.89], [-8.0, 0.0, 18.89], [-6.0, 4.14, 18.89], [-5.99, 2.82, 20.89], [-8.01, 1.55, 20.9], [-7.96, 0.04, 22.96], [-6.01, 4.08, 22.92], [-6.04, 2.83, 24.97], [-7.94, 1.4, 25.03], [-4.01, -6.11, 7.32], [-2.0, -1.75, 6.74], [-2.0, -2.87, 8.83], [-4.0, -4.16, 8.88], [-4.0, -5.71, 10.92], [-2.0, -1.58, 10.87], [-2.0, -2.84, 12.89], [-4.0, -4.14, 12.89], [-4.0, -5.69, 14.89], [-2.0, -1.55, 14.89], [-2.0, -2.84, 16.89], [-4.0, -4.14, 16.89], [-4.0, -5.69, 18.89], [-2.0, -1.55, 18.89], [-1.99, -2.8, 20.96], [-3.99, -4.1, 20.86], [-4.03, -5.64, 22.86], [-2.03, -1.64, 23.12], [-2.07, -3.25, 25.05], [-4.17, -4.41, 25.06], [-4.01, -0.42, 7.32], [-6.0, -7.44, 6.74], [-6.0, -8.56, 8.83], [-4.0, 1.53, 8.88], [-4.0, -0.02, 10.92], [-6.0, -7.27, 10.87], [-6.0, -8.53, 12.89], [-4.0, 1.55, 12.89], [-4.0, 0.0, 14.89], [-6.0, -7.24, 14.89], [-6.0, -8.53, 16.89], [-4.0, 1.55, 16.89], [-4.0, 0.0, 18.89], [-6.0, -7.24, 18.89], [-6.01, -8.58, 20.82], [-4.0, 1.49, 20.94], [-3.92, 0.05, 23.08], [-6.0, -7.17, 22.72], [-5.92, -8.8, 24.35], [-3.87, 1.63, 25.11], [-8.01, 5.27, 7.32], [-10.0, -1.75, 6.74], [-10.0, -2.87, 8.83], [-4.0, -9.85, 8.88], [-8.0, 5.67, 10.92], [-10.0, -1.58, 10.87], [-10.0, -2.84, 12.89], [-4.0, -9.83, 12.89], [0.0, 0.0, 14.89], [-10.0, -1.55, 14.89], [-10.0, -2.84, 16.89], [-4.0, -9.83, 16.89], [0.0, 0.0, 18.89], [-10.0, -1.55, 18.89], [-10.02, -2.88, 20.83], [-4.02, -9.89, 20.93], [-8.01, 5.61, 22.97], [-10.0, -1.45, 22.74], [-10.02, -3.16, 24.28], [-3.97, -9.89, 25.01], [-2.62, -3.27, 43.58], [-7.62, 1.47, 43.67], [-7.61, 1.47, 40.53], [-2.62, -3.27, 40.5], [-2.62, -3.27, 37.38], [-7.62, 1.47, 37.38], [-7.62, 1.47, 34.24], [-2.62, -3.27, 34.24], [-2.6, -3.22, 31.1], [-7.64, 1.48, 31.1], [-7.57, 1.37, 28.01], [-2.44, -3.0, 27.58], [-4.62, -8.96, 43.58], [-9.62, -4.21, 43.67], [-9.61, -4.22, 40.53], [-4.62, -8.95, 40.5], [-4.62, -8.96, 37.38], [-9.62, -4.22, 37.38], [-9.62, -4.22, 34.24], [-4.62, -8.96, 34.24], [-4.61, -8.93, 31.12], [-9.64, -4.26, 31.05], [-9.59, -4.29, 27.84], [-4.6, -8.82, 28.13], [-6.62, -5.16, 43.58], [-3.62, -6.11, 43.67], [-3.61, -6.11, 40.53], [-6.62, -5.16, 40.5], [-6.62, -5.16, 37.38], [-3.62, -6.11, 37.38], [-3.62, -6.11, 34.24], [-6.62, -5.16, 34.24], [-6.62, -5.19, 31.13], [-3.58, -6.05, 31.07], [-3.64, -6.01, 27.88], [-6.61, -5.22, 28.14], [-8.61, -1.37, 43.58], [-5.62, -2.32, 43.67], [-5.61, -2.32, 40.53], [-8.62, -1.37, 40.5], [-8.62, -1.37, 37.38], [-5.62, -2.32, 37.38], [-5.62, -2.32, 34.24], [-8.62, -1.37, 34.24], [-8.64, -1.4, 31.06], [-5.61, -2.35, 31.11], [-5.71, -2.36, 28.03], [-8.69, -1.42, 27.94], [-4.62, 0.52, 43.58], [-1.62, -0.42, 43.67], [-1.61, -0.42, 40.53], [-4.62, 0.53, 40.5], [-4.62, 0.52, 37.38], [-1.62, -0.42, 37.38], [-1.62, -0.42, 34.24], [-4.62, 0.52, 34.24], [-4.59, 0.5, 31.16], [-1.56, -0.42, 31.0], [-1.73, -0.09, 27.46], [-4.69, 0.44, 28.2], [-6.62, 4.32, 43.58], [-7.62, -8.01, 43.67], [-7.61, -8.01, 40.53], [-6.62, 4.32, 40.5], [-6.62, 4.32, 37.38], [-7.62, -8.01, 37.38], [-7.62, -8.01, 34.24], [-6.62, 4.32, 34.24], [-6.64, 4.31, 31.18], [-7.68, -8.02, 31.12], [-7.58, -8.07, 28.01], [-6.43, 4.14, 27.04]], "largest_force_eV_per_A": 0.058}, "run_times": ["structure search with the learned potential PET-MAD and D3 (172 atoms): 364 s on 16 vCPUs (AMD EPYC).", "r²SCAN+rVV10 potentials and edges of a bulk crystal in our DFT code, 2 runs (2 to 4 atoms): 5 to 7 s each on 16 vCPUs (AMD EPYC, Intel Xeon).", "HSE06 band edges of a bulk crystal in our DFT code, 2 runs (2 to 4 atoms): 6 to 7 s each on 16 vCPUs (AMD EPYC).", "r²SCAN+rVV10 relaxation of a slab in our DFT code, 5 runs (72 to 172 atoms): 64 to 601 s each on 16 vCPUs (Intel Xeon).", "r²SCAN+rVV10 single point of a slab in our DFT code, 5 runs (72 to 172 atoms): 47 to 244 s each on 16 vCPUs (Intel Xeon)."]}